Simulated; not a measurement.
{"series": "Thermal ALD from NiCl2 and SiH2Cl2", "what_changes": "the film or its face", "about": "These values are gathered from the members' own records, and the series may have further members that aren't given here. A pair of members is compared in the methods that have both. The methods disagree on it if two put it in opposite orders, each by more than any stated margin, and it's otherwise too close to tell if one is within that margin. Signs are counted likewise. A percentage is null where the mean size is within the margin. Agreement between methods doesn't show that they're right.", "quantities": [{"quantity": "the lowest temperature at which the film grows, limited or not, in K", "methods_and_checks": ["Our own mean-field simulations of thermal ALD on one face of the film, every 25 °C from 50 to 650 °C, with rate constants from plane-wave DFT: rev-vdW-DF2's structures and vibrations, and each functional's single points. Doses are 10 Pa of the precursor for 2 s and 100 Pa of each co-reactant for 10 s. optB88-vdW is close kin to rev-vdW-DF2, and RPBE has no dispersion, which can give a molecule a false barrier to landing. The model has only the film's own surface and buries free carbon only where a quantity says so, so it can miss the decomposition that ends a real window. It assumes that by-products never return, so that an uphill cycle can run, that a dose of Si or B limits itself, and that just one layer of a compound film can react in a cycle, and mixes freely. It also assumes that H and a co-reactant's own species don't crowd the precursor's, though in DFT's layers they do. Many windows rest on that, so a note gives rev-vdW-DF2's value with shared crowding where it differs. Each cycle has its own list of steps, whose choice can change a carbon-bearing precursor's growth hundreds of times, and decide whether there is any. A full layer can jam, since a step's products need their whole size in it, which can give a false lack of growth. Growth can be very sensitive to those sizes: making one residue 7% smaller cut one cycle's a hundredfold, and giving fragments that differ only in H their own sizes, in place of one, moved some onsets by over 200 K, in several functionals alike. Growth counts as the film's where it's near its composition, the precursor doesn't go on depositing with its residues, and no one foreign solid stays favoured, with over one atom a nm² of its foreign elements on the face, through all the doses (in unlimited growth, the precursor's) of the last cycle, or of most of the last ones where they swing. One usually is after some dose, so a real film may be impure. Growth doesn't count as self-limited where a longer dose of the precursor, or of a co-reactant with Al or Zn, was found to raise the deposit steeply, to several layers. All four functionals put every checked deposition from a halide, a carbonyl or RuO4 too far uphill, by about half of its enthalpy's mean size, so a lack of growth, or etching, may be false even where they agree. This model missed our pass mark against published processes (70% of each outcome right, and temperatures within 50 K, better than guessing their median and 75% in order). So did an earlier version, whose cases guided its changes. It ran at its own doses, on flat faces, and is fitted to no case, but wasn't built blind to any. Growth counted, self-limited or not, at any temperature that the paper tried, unless one foreign solid stayed favoured. The figures are rev-vdW-DF2's. Its new cases are too few for a pass. Of 6 processes that grew the metal, it grew it in 3, but all of those are just old cases with one more dose. In 6 that grew an oxide or a nitride, it grew no metal, but nothing else either. For 7 precursors, its temperatures of decomposition were a mean 219 K from the published ones (42% of the absolute temperature; +162 K with its sign), or 120 K (23%; +40 K) if their carbon can become graphite, against 85 K for guessing their median. Many of the published ones are only upper bounds, and one is disputed. On the old cases, which are no test of the changes, it grew the metal in 19 of the 24 that did (RPBE in 4, and rev-vdW-DF2 in 2 if every adsorbate crowds every other), and wrongly in 3 of the 11 that didn't. It was off by 78 K (16%; +58 K) in 18 lowest reported temperatures of growth, against 47 K for guessing, and by 267 K (50%; +255 K) in 8 of decomposition, or 126 K (24%; +37 K) with graphite, against 86 K. Temperatures outside 50 to 650 °C count as those ends, and without graphite 9 of the 15 precursors didn't decompose below 650 °C. Most of the processes that grew the metal burn the ligands of Ru, Rh or Ir, and none confirms the model's growth from a chloride, or of a silicide or an aluminide. The model also missed our pass mark on published processes for Co, Cu, Ni, Pt, W and four nitrides, with no silicide or aluminide among them. They were listed beforehand, but the model was then changed after runs on closely related cycles, and a few weren't calculated. In rev-vdW-DF2 it grew the metal in 13 of 15 that did (7 if every adsorbate crowds every other, and 4 in RPBE), though two of those were only a Cu precursor's own decomposition. The count stayed at 13 until more of nitrogen's steps were added, which made it 14, but that came after these results had been seen, so the gain is no test. It grew the metal in just 2 of 12 more that had been set aside as poorer tests. It grew a conducting nitride in 2 of 10 that did, and only from 450 °C. Of 28 that gave an oxide, another nitride or nothing, it wrongly grew the conductor in 11 (4 with that crowding), and nothing in 14. With O₂ or O₃ as the only co-reactant, all 12 processes of Co, Cu, Ni and W really gave oxides, but it gave the metal in 7. It was off by a mean 122 K (23% of the absolute temperature; +89 K with its sign) in 11 lowest reported temperatures of growth, most of all on the nitrides, against 79 K for guessing their median. In 11 temperatures of decomposition, many only bounds and none on Cu or Ni, it was off by 264 K (51%; +264 K), or 135 K (26%; +84 K) with graphite, against 66 K. Those figures count as 650 °C the 2 that didn't grow below that, and the 7 that didn't decompose (1 with graphite)."], "members": [{"member": "NiSi(010)", "note": "Perhaps lower in rev-vdW-DF2. With shared crowding, none. At 175 °C rev-vdW-DF2 favours solid NiCl2 after NiCl2, by 0.22 eV an atom. The model keeps such atoms on top, for another dose to remove, so a real film may be less pure, or that solid. For this halide the functionals may err downhill. rev-vdW-DF2's enthalpy of NiCl2(g) → Ni(s) + Cl2(g) at 25 °C is 0.29 eV, 63% under CCSD(T)'s 0.78 (which uses the metal's measured sublimation), and optB88-vdW's is near it. So their growth, above all by the precursor alone, may be false or begin too cold. Any metal from the precursor by itself grows at this compound face's rates, though it would soon cover the face, so such growth may be false. In rev-vdW-DF2 NiCl2's dose is over 10,000 times its vapour pressure at 50 to 275 °C, so it would probably just condense there. The model doesn't let it, so any growth there may be false. In rev-vdW-DF2 at 50 to 400 °C a dose converts or removes nearly all of the main solid in the one layer within reach, so with a deeper reach it might go on. Near or below the simulated amounts of Ni*, DFT's layers rebuild the face or react, so their saturation is unsure, and a real face may go on reacting.", "rev-vdW-DF2": 323.0, "r²SCAN+rVV10": 373.0, "optB88-vdW": 348.0}, {"member": "NiSi(111)", "note": "None up to 923 K in RPBE. With shared crowding, none. At 375 to 650 °C in rev-vdW-DF2; 425 to 525 °C in r²SCAN+rVV10; 375 to 400 °C in optB88-vdW the deposit's ratio of Si to Ni is over an eighth off 1, so some or all of it is another silicide or the metal, though it counts as NiSi. For this halide the functionals may err downhill. rev-vdW-DF2's enthalpy of NiCl2(g) → Ni(s) + Cl2(g) at 25 °C is 0.29 eV, 63% under CCSD(T)'s 0.78 (which uses the metal's measured sublimation), and optB88-vdW's is near it. So their growth, above all by the precursor alone, may be false or begin too cold. Any metal from the precursor by itself grows at this compound face's rates, though it would soon cover the face, so such growth may be false. In rev-vdW-DF2 NiCl2's dose is over 10,000 times its vapour pressure at 50 to 275 °C, so it would probably just condense there. The model doesn't let it, so any growth there may be false. Only thresholds tell the two apart, so it may still rise in step with the dose. In rev-vdW-DF2 at 275 to 400 °C a dose converts or removes nearly all of the main solid in the one layer within reach, so with a deeper reach it might go on.", "rev-vdW-DF2": 648.0, "r²SCAN+rVV10": 698.0, "optB88-vdW": 648.0}, {"member": "NiSi₂(111)", "note": "None up to 923 K in RPBE. With shared crowding, none. For this halide the functionals may err downhill. rev-vdW-DF2's enthalpy of NiCl2(g) → Ni(s) + Cl2(g) at 25 °C is 0.29 eV, 63% under CCSD(T)'s 0.78 (which uses the metal's measured sublimation), and optB88-vdW's is near it. So their growth, above all by the precursor alone, may be false or begin too cold. Any metal from the precursor by itself grows at this compound face's rates, though it would soon cover the face, so such growth may be false. In rev-vdW-DF2 NiCl2's dose is over 10,000 times its vapour pressure at 50 to 275 °C, so it would probably just condense there. The model doesn't let it, so any growth there may be false. Whether the film grows up to 400 °C in rev-vdW-DF2 is reversed if a metal atom can join or leave the film with one halogen, as at a kink. In rev-vdW-DF2 at 275 to 400 °C a dose converts or removes nearly all of the main solid in the one layer within reach, so with a deeper reach it might go on. Near or below the simulated amounts of Ni* and Cl*, DFT's layers rebuild the face or react, so their saturation is unsure, and a real face may go on reacting.", "r²SCAN+rVV10": 698.0, "optB88-vdW": 723.0}, {"member": "δ-Ni₂Si(100)", "note": "None up to 923 K in rev-vdW-DF2, r²SCAN+rVV10, optB88-vdW and RPBE. For this halide the functionals may err downhill. rev-vdW-DF2's enthalpy of NiCl2(g) → Ni(s) + Cl2(g) at 25 °C is 0.29 eV, 63% under CCSD(T)'s 0.78 (which uses the metal's measured sublimation), and optB88-vdW's is near it. So their growth, above all by the precursor alone, may be false or begin too cold. Any metal from the precursor by itself grows at this compound face's rates, though it would soon cover the face, so such growth may be false. In rev-vdW-DF2 NiCl2's dose is over 10,000 times its vapour pressure at 50 to 275 °C, so it would probably just condense there. The model doesn't let it, so any growth there may be false. Growth counts as self-limited at 400 to 650 °C in RPBE, though it's unlimited at a lower temperature. Only thresholds tell the two apart, so it may still rise in step with the dose. In rev-vdW-DF2 at 50 to 400 °C a dose converts or removes nearly all of the main solid in the one layer within reach, so with a deeper reach it might go on. Near or below the simulated amounts of Cl* and Si*, DFT's layers rebuild the face or react, so their saturation is unsure, and a real face may go on reacting."}]}, {"quantity": "the lowest temperature at which the precursor by itself goes on depositing its metal, or a carbide, nitride, oxide or phosphide of it, in K", "methods_and_checks": ["Our own mean-field simulations of thermal ALD on one face of the film, every 25 °C from 50 to 650 °C, with rate constants from plane-wave DFT: rev-vdW-DF2's structures and vibrations, and each functional's single points. Doses are 10 Pa of the precursor for 2 s and 100 Pa of each co-reactant for 10 s. optB88-vdW is close kin to rev-vdW-DF2, and RPBE has no dispersion, which can give a molecule a false barrier to landing. The model has only the film's own surface and buries free carbon only where a quantity says so, so it can miss the decomposition that ends a real window. It assumes that by-products never return, so that an uphill cycle can run, that a dose of Si or B limits itself, and that just one layer of a compound film can react in a cycle, and mixes freely. It also assumes that H and a co-reactant's own species don't crowd the precursor's, though in DFT's layers they do. Many windows rest on that, so a note gives rev-vdW-DF2's value with shared crowding where it differs. Each cycle has its own list of steps, whose choice can change a carbon-bearing precursor's growth hundreds of times, and decide whether there is any. A full layer can jam, since a step's products need their whole size in it, which can give a false lack of growth. Growth can be very sensitive to those sizes: making one residue 7% smaller cut one cycle's a hundredfold, and giving fragments that differ only in H their own sizes, in place of one, moved some onsets by over 200 K, in several functionals alike. Growth counts as the film's where it's near its composition, the precursor doesn't go on depositing with its residues, and no one foreign solid stays favoured, with over one atom a nm² of its foreign elements on the face, through all the doses (in unlimited growth, the precursor's) of the last cycle, or of most of the last ones where they swing. One usually is after some dose, so a real film may be impure. Growth doesn't count as self-limited where a longer dose of the precursor, or of a co-reactant with Al or Zn, was found to raise the deposit steeply, to several layers. All four functionals put every checked deposition from a halide, a carbonyl or RuO4 too far uphill, by about half of its enthalpy's mean size, so a lack of growth, or etching, may be false even where they agree. This model missed our pass mark against published processes (70% of each outcome right, and temperatures within 50 K, better than guessing their median and 75% in order). So did an earlier version, whose cases guided its changes. It ran at its own doses, on flat faces, and is fitted to no case, but wasn't built blind to any. Growth counted, self-limited or not, at any temperature that the paper tried, unless one foreign solid stayed favoured. The figures are rev-vdW-DF2's. Its new cases are too few for a pass. Of 6 processes that grew the metal, it grew it in 3, but all of those are just old cases with one more dose. In 6 that grew an oxide or a nitride, it grew no metal, but nothing else either. For 7 precursors, its temperatures of decomposition were a mean 219 K from the published ones (42% of the absolute temperature; +162 K with its sign), or 120 K (23%; +40 K) if their carbon can become graphite, against 85 K for guessing their median. Many of the published ones are only upper bounds, and one is disputed. On the old cases, which are no test of the changes, it grew the metal in 19 of the 24 that did (RPBE in 4, and rev-vdW-DF2 in 2 if every adsorbate crowds every other), and wrongly in 3 of the 11 that didn't. It was off by 78 K (16%; +58 K) in 18 lowest reported temperatures of growth, against 47 K for guessing, and by 267 K (50%; +255 K) in 8 of decomposition, or 126 K (24%; +37 K) with graphite, against 86 K. Temperatures outside 50 to 650 °C count as those ends, and without graphite 9 of the 15 precursors didn't decompose below 650 °C. Most of the processes that grew the metal burn the ligands of Ru, Rh or Ir, and none confirms the model's growth from a chloride, or of a silicide or an aluminide. The model also missed our pass mark on published processes for Co, Cu, Ni, Pt, W and four nitrides, with no silicide or aluminide among them. They were listed beforehand, but the model was then changed after runs on closely related cycles, and a few weren't calculated. In rev-vdW-DF2 it grew the metal in 13 of 15 that did (7 if every adsorbate crowds every other, and 4 in RPBE), though two of those were only a Cu precursor's own decomposition. The count stayed at 13 until more of nitrogen's steps were added, which made it 14, but that came after these results had been seen, so the gain is no test. It grew the metal in just 2 of 12 more that had been set aside as poorer tests. It grew a conducting nitride in 2 of 10 that did, and only from 450 °C. Of 28 that gave an oxide, another nitride or nothing, it wrongly grew the conductor in 11 (4 with that crowding), and nothing in 14. With O₂ or O₃ as the only co-reactant, all 12 processes of Co, Cu, Ni and W really gave oxides, but it gave the metal in 7. It was off by a mean 122 K (23% of the absolute temperature; +89 K with its sign) in 11 lowest reported temperatures of growth, most of all on the nitrides, against 79 K for guessing their median. In 11 temperatures of decomposition, many only bounds and none on Cu or Ni, it was off by 264 K (51%; +264 K), or 135 K (26%; +84 K) with graphite, against 66 K. Those figures count as 650 °C the 2 that didn't grow below that, and the 7 that didn't decompose (1 with graphite)."], "members": [{"member": "NiSi(010)", "note": "For this halide the functionals may err downhill. rev-vdW-DF2's enthalpy of NiCl2(g) → Ni(s) + Cl2(g) at 25 °C is 0.29 eV, 63% under CCSD(T)'s 0.78 (which uses the metal's measured sublimation), and optB88-vdW's is near it. So their growth, above all by the precursor alone, may be false or begin too cold. Any metal from the precursor by itself grows at this compound face's rates, though it would soon cover the face, so such growth may be false. In rev-vdW-DF2 NiCl2's dose is over 10,000 times its vapour pressure at 50 to 275 °C, so it would probably just condense there. The model doesn't let it, so any growth there may be false. Near or below the simulated amounts of Ni*, DFT's layers rebuild the face or react, so their saturation is unsure, and a real face may go on reacting.", "rev-vdW-DF2": 448.0, "r²SCAN+rVV10": 923.0, "optB88-vdW": 498.0, "RPBE": 898.0}, {"member": "NiSi(111)", "note": "For this halide the functionals may err downhill. rev-vdW-DF2's enthalpy of NiCl2(g) → Ni(s) + Cl2(g) at 25 °C is 0.29 eV, 63% under CCSD(T)'s 0.78 (which uses the metal's measured sublimation), and optB88-vdW's is near it. So their growth, above all by the precursor alone, may be false or begin too cold. Any metal from the precursor by itself grows at this compound face's rates, though it would soon cover the face, so such growth may be false. In rev-vdW-DF2 NiCl2's dose is over 10,000 times its vapour pressure at 50 to 275 °C, so it would probably just condense there. The model doesn't let it, so any growth there may be false.", "rev-vdW-DF2": 473.0, "r²SCAN+rVV10": 923.0, "optB88-vdW": 498.0, "RPBE": 923.0}, {"member": "NiSi₂(111)", "note": "For this halide the functionals may err downhill. rev-vdW-DF2's enthalpy of NiCl2(g) → Ni(s) + Cl2(g) at 25 °C is 0.29 eV, 63% under CCSD(T)'s 0.78 (which uses the metal's measured sublimation), and optB88-vdW's is near it. So their growth, above all by the precursor alone, may be false or begin too cold. Any metal from the precursor by itself grows at this compound face's rates, though it would soon cover the face, so such growth may be false. In rev-vdW-DF2 NiCl2's dose is over 10,000 times its vapour pressure at 50 to 275 °C, so it would probably just condense there. The model doesn't let it, so any growth there may be false. Near or below the simulated amounts of Ni* and Cl*, DFT's layers rebuild the face or react, so their saturation is unsure, and a real face may go on reacting.", "r²SCAN+rVV10": 923.0, "RPBE": 898.0}, {"member": "δ-Ni₂Si(100)", "note": "For this halide the functionals may err downhill. rev-vdW-DF2's enthalpy of NiCl2(g) → Ni(s) + Cl2(g) at 25 °C is 0.29 eV, 63% under CCSD(T)'s 0.78 (which uses the metal's measured sublimation), and optB88-vdW's is near it. So their growth, above all by the precursor alone, may be false or begin too cold. Any metal from the precursor by itself grows at this compound face's rates, though it would soon cover the face, so such growth may be false. In rev-vdW-DF2 NiCl2's dose is over 10,000 times its vapour pressure at 50 to 275 °C, so it would probably just condense there. The model doesn't let it, so any growth there may be false. Near or below the simulated amounts of Cl*, DFT's layers rebuild the face or react, so their saturation is unsure, and a real face may go on reacting.", "rev-vdW-DF2": 448.0, "r²SCAN+rVV10": 923.0, "optB88-vdW": 498.0, "RPBE": 898.0}]}, {"quantity": "the width of the film's window of self-limited growth up to 400 °C, in K (25 for each temperature in it)", "methods_and_checks": ["Our own mean-field simulations of thermal ALD on one face of the film, every 25 °C from 50 to 650 °C, with rate constants from plane-wave DFT: rev-vdW-DF2's structures and vibrations, and each functional's single points. Doses are 10 Pa of the precursor for 2 s and 100 Pa of each co-reactant for 10 s. optB88-vdW is close kin to rev-vdW-DF2, and RPBE has no dispersion, which can give a molecule a false barrier to landing. The model has only the film's own surface and buries free carbon only where a quantity says so, so it can miss the decomposition that ends a real window. It assumes that by-products never return, so that an uphill cycle can run, that a dose of Si or B limits itself, and that just one layer of a compound film can react in a cycle, and mixes freely. It also assumes that H and a co-reactant's own species don't crowd the precursor's, though in DFT's layers they do. Many windows rest on that, so a note gives rev-vdW-DF2's value with shared crowding where it differs. Each cycle has its own list of steps, whose choice can change a carbon-bearing precursor's growth hundreds of times, and decide whether there is any. A full layer can jam, since a step's products need their whole size in it, which can give a false lack of growth. Growth can be very sensitive to those sizes: making one residue 7% smaller cut one cycle's a hundredfold, and giving fragments that differ only in H their own sizes, in place of one, moved some onsets by over 200 K, in several functionals alike. Growth counts as the film's where it's near its composition, the precursor doesn't go on depositing with its residues, and no one foreign solid stays favoured, with over one atom a nm² of its foreign elements on the face, through all the doses (in unlimited growth, the precursor's) of the last cycle, or of most of the last ones where they swing. One usually is after some dose, so a real film may be impure. Growth doesn't count as self-limited where a longer dose of the precursor, or of a co-reactant with Al or Zn, was found to raise the deposit steeply, to several layers. All four functionals put every checked deposition from a halide, a carbonyl or RuO4 too far uphill, by about half of its enthalpy's mean size, so a lack of growth, or etching, may be false even where they agree. This model missed our pass mark against published processes (70% of each outcome right, and temperatures within 50 K, better than guessing their median and 75% in order). So did an earlier version, whose cases guided its changes. It ran at its own doses, on flat faces, and is fitted to no case, but wasn't built blind to any. Growth counted, self-limited or not, at any temperature that the paper tried, unless one foreign solid stayed favoured. The figures are rev-vdW-DF2's. Its new cases are too few for a pass. Of 6 processes that grew the metal, it grew it in 3, but all of those are just old cases with one more dose. In 6 that grew an oxide or a nitride, it grew no metal, but nothing else either. For 7 precursors, its temperatures of decomposition were a mean 219 K from the published ones (42% of the absolute temperature; +162 K with its sign), or 120 K (23%; +40 K) if their carbon can become graphite, against 85 K for guessing their median. Many of the published ones are only upper bounds, and one is disputed. On the old cases, which are no test of the changes, it grew the metal in 19 of the 24 that did (RPBE in 4, and rev-vdW-DF2 in 2 if every adsorbate crowds every other), and wrongly in 3 of the 11 that didn't. It was off by 78 K (16%; +58 K) in 18 lowest reported temperatures of growth, against 47 K for guessing, and by 267 K (50%; +255 K) in 8 of decomposition, or 126 K (24%; +37 K) with graphite, against 86 K. Temperatures outside 50 to 650 °C count as those ends, and without graphite 9 of the 15 precursors didn't decompose below 650 °C. Most of the processes that grew the metal burn the ligands of Ru, Rh or Ir, and none confirms the model's growth from a chloride, or of a silicide or an aluminide. The model also missed our pass mark on published processes for Co, Cu, Ni, Pt, W and four nitrides, with no silicide or aluminide among them. They were listed beforehand, but the model was then changed after runs on closely related cycles, and a few weren't calculated. In rev-vdW-DF2 it grew the metal in 13 of 15 that did (7 if every adsorbate crowds every other, and 4 in RPBE), though two of those were only a Cu precursor's own decomposition. The count stayed at 13 until more of nitrogen's steps were added, which made it 14, but that came after these results had been seen, so the gain is no test. It grew the metal in just 2 of 12 more that had been set aside as poorer tests. It grew a conducting nitride in 2 of 10 that did, and only from 450 °C. Of 28 that gave an oxide, another nitride or nothing, it wrongly grew the conductor in 11 (4 with that crowding), and nothing in 14. With O₂ or O₃ as the only co-reactant, all 12 processes of Co, Cu, Ni and W really gave oxides, but it gave the metal in 7. It was off by a mean 122 K (23% of the absolute temperature; +89 K with its sign) in 11 lowest reported temperatures of growth, most of all on the nitrides, against 79 K for guessing their median. In 11 temperatures of decomposition, many only bounds and none on Cu or Ni, it was off by 264 K (51%; +264 K), or 135 K (26%; +84 K) with graphite, against 66 K. Those figures count as 650 °C the 2 that didn't grow below that, and the 7 that didn't decompose (1 with graphite)."], "members": [{"member": "NiSi(010)", "note": "With shared crowding, 0 K. At 175 °C rev-vdW-DF2 favours solid NiCl2 after NiCl2, by 0.22 eV an atom. The model keeps such atoms on top, for another dose to remove, so a real film may be less pure, or that solid. For this halide the functionals may err downhill. rev-vdW-DF2's enthalpy of NiCl2(g) → Ni(s) + Cl2(g) at 25 °C is 0.29 eV, 63% under CCSD(T)'s 0.78 (which uses the metal's measured sublimation), and optB88-vdW's is near it. So their growth, above all by the precursor alone, may be false or begin too cold. Any metal from the precursor by itself grows at this compound face's rates, though it would soon cover the face, so such growth may be false. In rev-vdW-DF2 NiCl2's dose is over 10,000 times its vapour pressure at 50 to 275 °C, so it would probably just condense there. The model doesn't let it, so any growth there may be false. In rev-vdW-DF2 at 50 to 400 °C a dose converts or removes nearly all of the main solid in the one layer within reach, so with a deeper reach it might go on. Near or below the simulated amounts of Ni*, DFT's layers rebuild the face or react, so their saturation is unsure, and a real face may go on reacting.", "r²SCAN+rVV10": 75.0}, {"member": "NiSi(111)", "note": "At 375 to 650 °C in rev-vdW-DF2; 425 to 525 °C in r²SCAN+rVV10; 375 to 400 °C in optB88-vdW the deposit's ratio of Si to Ni is over an eighth off 1, so some or all of it is another silicide or the metal, though it counts as NiSi. For this halide the functionals may err downhill. rev-vdW-DF2's enthalpy of NiCl2(g) → Ni(s) + Cl2(g) at 25 °C is 0.29 eV, 63% under CCSD(T)'s 0.78 (which uses the metal's measured sublimation), and optB88-vdW's is near it. So their growth, above all by the precursor alone, may be false or begin too cold. Any metal from the precursor by itself grows at this compound face's rates, though it would soon cover the face, so such growth may be false. In rev-vdW-DF2 NiCl2's dose is over 10,000 times its vapour pressure at 50 to 275 °C, so it would probably just condense there. The model doesn't let it, so any growth there may be false. Only thresholds tell the two apart, so it may still rise in step with the dose. In rev-vdW-DF2 at 275 to 400 °C a dose converts or removes nearly all of the main solid in the one layer within reach, so with a deeper reach it might go on.", "rev-vdW-DF2": 0.0, "r²SCAN+rVV10": 0.0, "RPBE": 0.0}, {"member": "NiSi₂(111)", "note": "For this halide the functionals may err downhill. rev-vdW-DF2's enthalpy of NiCl2(g) → Ni(s) + Cl2(g) at 25 °C is 0.29 eV, 63% under CCSD(T)'s 0.78 (which uses the metal's measured sublimation), and optB88-vdW's is near it. So their growth, above all by the precursor alone, may be false or begin too cold. Any metal from the precursor by itself grows at this compound face's rates, though it would soon cover the face, so such growth may be false. In rev-vdW-DF2 NiCl2's dose is over 10,000 times its vapour pressure at 50 to 275 °C, so it would probably just condense there. The model doesn't let it, so any growth there may be false. Whether the film grows up to 400 °C in rev-vdW-DF2 is reversed if a metal atom can join or leave the film with one halogen, as at a kink. In rev-vdW-DF2 at 275 to 400 °C a dose converts or removes nearly all of the main solid in the one layer within reach, so with a deeper reach it might go on. Near or below the simulated amounts of Ni* and Cl*, DFT's layers rebuild the face or react, so their saturation is unsure, and a real face may go on reacting.", "rev-vdW-DF2": 0.0, "r²SCAN+rVV10": 0.0, "optB88-vdW": 0.0, "RPBE": 0.0}, {"member": "δ-Ni₂Si(100)", "note": "For this halide the functionals may err downhill. rev-vdW-DF2's enthalpy of NiCl2(g) → Ni(s) + Cl2(g) at 25 °C is 0.29 eV, 63% under CCSD(T)'s 0.78 (which uses the metal's measured sublimation), and optB88-vdW's is near it. So their growth, above all by the precursor alone, may be false or begin too cold. Any metal from the precursor by itself grows at this compound face's rates, though it would soon cover the face, so such growth may be false. In rev-vdW-DF2 NiCl2's dose is over 10,000 times its vapour pressure at 50 to 275 °C, so it would probably just condense there. The model doesn't let it, so any growth there may be false. Growth counts as self-limited at 400 to 650 °C in RPBE, though it's unlimited at a lower temperature. Only thresholds tell the two apart, so it may still rise in step with the dose. In rev-vdW-DF2 at 50 to 400 °C a dose converts or removes nearly all of the main solid in the one layer within reach, so with a deeper reach it might go on. Near or below the simulated amounts of Cl* and Si*, DFT's layers rebuild the face or react, so their saturation is unsure, and a real face may go on reacting.", "rev-vdW-DF2": 0.0, "r²SCAN+rVV10": 0.0, "optB88-vdW": 0.0, "RPBE": 0.0}]}]}